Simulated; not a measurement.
{"formula": "NaGaBr3", "space_group": "P2_1/m", "property": "orbital make-up of the electronic states", "method": {"name": "r²SCAN+rVV10, with Löwdin's projections of the states", "program": "our DFT code", "known_error": "In our tests on 61 crystals, our DFT code and VASP agreed within 0.05 eV on a centre and 1 point on a share nine times in ten, but another choice of orbitals often changes a share by 10 to 60% of itself, and typically moves a centre by 0.1 eV, or by 0.3 for an early metal's d and 0.7 for a metal's p."}, "notes": ["Our DFT code projects the states on free atoms' orbitals, made orthogonal by Löwdin's method, and our own script averages over energy, so counts and shares are approximate.", "A shell's centre is the mean energy of the middle 80% of its filled states, over all its element's atoms, and its marks are the means around their 10% and 90% points. Its count includes its share of the bonds, so a formally empty shell has one too.", "Energies are from the valence-band top, and states are counted down to −17 eV. A shell may have gaps between its marks, so its centre is a mean and needn't be a level. Weight in a distant band can pull a mark far out, and the centre too.", "The shares of the highest filled and the lowest empty state are means over any states that are degenerate with them. Those within 0.3 eV can differ, since a flatter band nearby can outweigh that state.", "The rest of the states lies in shells that aren't named, such as most elements' outer s, or in no orbital, as between the atoms. Most metals' empty p shells aren't projected on, so their neighbours' counts and shares take in part of that weight.", "These states are calculated without spin–orbit coupling, which would split Br 4p.", "The remaining notes are on the crystal's structure and ground state.", "The gap of a halide in r²SCAN+rVV10 is typically 25 to 35% too narrow, by our tests."], "values": {"filled_shells": {"Ga 4s": {"electrons_per_atom": 1.1, "centre_eV": -5.85, "lower_mark_eV": -12.2, "upper_mark_eV": -1.7}, "Ga 4p": {"electrons_per_atom": 1.7, "centre_eV": null, "lower_mark_eV": null, "upper_mark_eV": -0.7}, "Br 4p": {"electrons_per_atom": 5.4, "centre_eV": -1.72, "lower_mark_eV": -3.4, "upper_mark_eV": -0.7}}, "shares_within_0.3_eV_of_the_valence_band_top_percent": {"Br 4p": 68, "Ga 4p": 19, "Ga 4s": 11, "the rest": 3}, "shares_within_0.3_eV_of_the_conduction_band_bottom_percent": {"Ga 4s": 47, "Br 4p": 35, "Ga 4p": 5, "the rest": 13}, "shares_of_the_highest_filled_state_percent": {"Br 4p": 70, "Ga 4p": 18, "Ga 4s": 10, "the rest": 2}, "shares_of_the_lowest_empty_state_percent": {"Ga 4s": 46, "Br 4p": 32, "Ga 4p": 3, "the rest": 19}}, "structure": {"cell": {"a": 6.67, "b": 10.898, "c": 8.281, "beta": 90.97}, "sites": [["Na", "2a", 0, 0, 0], ["Na", "2d", 0.5, 0, 0.5], ["Ga", "2e", 0.0321, 0.25, 0.5355], ["Ga", "2e", 0.148, 0.25, 0.2604], ["Br", "2e", 0.6778, 0.25, 0.5756], ["Br", "2e", 0.8716, 0.25, 0.0699], ["Br", "4f", 0.1582, 0.0758, 0.6849], ["Br", "4f", 0.3516, 0.0797, 0.1814]], "relaxed_in": "r²SCAN+rVV10", "starting_structure": "a guess, made by putting other elements into another crystal's structure, and relaxing or resizing it with learned potentials"}, "ground_state": {"method": "r²SCAN+rVV10", "program": "our DFT code", "energy_above_hull_meV_per_atom": 0, "magnetic_order": "none"}, "notes_on_the_results": {"notes": ["Part of Ga 4p lies far down, among the s bands, which pull its lower mark down to −14.2 eV, and can pull its centre too, which comes out at −4.70 eV, so neither is given as a value."]}, "run_times": {"this_property": ["Our DFT code, r²SCAN+rVV10 single point with density of states (20 atoms, 36 k-points, 315-point k-mesh for the density of states): 67 s on 16 vCPUs (Intel Xeon)."]}}